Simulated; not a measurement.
{"material": "Fd-3m Si(100) on P-62m SrP(10-10)", "family": "junctions of semiconductors and insulators", "design": {"substrate": "SrP", "film": "Si", "fit": 1}, "method": "One abrupt interface between two stoichiometric slabs in vacuum, at 0 K, with the film strained to the substrate. Each crystal was relaxed beforehand in r²SCAN+rVV10 in VASP. The learned potential PET-MAD ranked its faces and endings, and with D3 chose the arrangement, and but for a ferromagnet set the film's thinning and inner displacements and each slab's far face, which DFT holds as they are. r²SCAN+rVV10 in our DFT code (PAW, 480 eV, dipole correction) relaxed up to 6 Å on each side of the interface, and the same atoms of each slab alone, for up to three pairs of endings. The values are those of the pair with the highest work of separation less what its two cuts cost in the potential. Band edges are those of the unstrained bulk crystals in HSE06, plus any spin–orbit shift from r²SCAN in VASP, lined up by the atoms' potentials in each slab's middle, and followed to the interface along any field there.", "check_against_measurements": {"summary": "The valence offsets were compared with published measurements on 103 pairs, whatever face was measured, and the conduction offsets on 40, many of them derived from measured gaps. They were 0.91 and 0.93 eV off (root mean square). Half of the valence offsets were within 0.38 eV, but 19 missed by over 1 eV, and the worst by 3.9 eV. Sorted afterwards, those with a face that is said to be made neutral by a partly filled plane, or with a warning of a field, did no better than predicting no change, and those with a gap of over 6 eV were about 1.2 eV off. The work and the dipole are unchecked. About a fifth of the library was added after this comparison: most of its magnets, ordered alloys and semimetals, every crystal of over 24 atoms, and those with Pr, Nd or a noble gas.", "properties": {"valence offset": {"bar": "missed, with a mean error in a change of 0.92 eV, against a bar of 0.35 and 1.76 for predicting no change", "least_change_taken_as_resolved": "0.95 eV"}, "conduction offset": {"bar": "missed, with a mean error in a change of 0.70 eV, against a bar of 0.35 and 1.42 for predicting no change", "least_change_taken_as_resolved": "0.95 eV"}}}, "known_limit": "Our DFT code often warns that a k-mesh, which is shifted off Γ, lacks the crystal's symmetry. For 107 bulk crystals with that warning, the HSE06 gaps were within 0.1 eV of VASP's. Its effect on the slabs is untested. A slab of diamond, Si, Ge or a Si–Ge alloy has its far face, away from the interface, capped with hydrogen, which the counts of atoms include.", "warnings": ["Nothing tests whether the two crystals would react, or whether this interface could be grown. Other faces, endings or oxygen contents can give very different values."], "caution": "Some of these results are doubtful; see the notes after them.", "substrate": {"formula": "SrP", "space_group": "P-62m", "lattice_lengths_A": [8.055, 8.055, 6.027], "face": "(10-10)", "cells_in_the_ending": 1, "outer_planes_before_relaxing": "SrP₂, Sr at 0.4 Å, Sr₂P₂ at 2.5 Å", "hse06_gap_eV": 1.14, "spin_orbit_coupling_included": true, "bare_ionisation_energy_eV": 3.21, "bare_electron_affinity_eV": 2.08}, "film": {"formula": "Si", "space_group": "Fd-3m", "lattice_lengths_A": [5.431, 5.431, 5.431], "face": "(100)", "cells_in_the_ending": 1, "outer_planes_before_relaxing": "Si, Si at 1.4 Å, Si at 2.7 Å", "hse06_gap_eV": 1.12, "spin_orbit_coupling_included": false, "bare_ionisation_energy_eV": 5.3, "bare_electron_affinity_eV": 4.19}, "fit": "6 cells of Si(100) on 2 of SrP(10-10), with [011] along [1-210], in 97.1 Å² and 210 atoms; the film is strained by +4.9% and +4.6% in the plane and −4.1% along its normal", "values": {"valence_offset_eV": -0.22, "conduction_offset_eV": -0.24, "work_of_separation_J_per_m2": 1.81, "shortest_distance_across_A": 2.26, "interface_dipole_eV": 1.87, "alignment": "staggered (type II), with the lower conduction edge in Si and the higher valence edge in SrP"}, "standard_errors": {}, "definitions": {"valence_offset_eV": "The film's valence edge less the substrate's.", "conduction_offset_eV": "The film's conduction edge less the substrate's.", "work_of_separation_J_per_m2": "The energy to part the interface into two relaxed slabs, with the film still strained.", "shortest_distance_across_A": "The shortest distance between an atom of the substrate and one of the film.", "interface_dipole_eV": "How far joining raises the film's levels against the substrate's, from where a common vacuum level puts them."}, "search": ["the learned potential PET-MAD, with D3's dispersion, relaxed 32 placings, and has a work of separation of 1.67 J/m² for this one", "SrP ends, before relaxing and in one cell of its face, in SrP₂, Sr at 0.4 Å, Sr₂P₂ at 2.5 Å", "Si ends, before relaxing and in one cell of its face, in Si, Si at 1.4 Å, Si at 2.7 Å"], "other_endings": [], "bonding": "shortest distance across 2.26 Å (Si–P, the film's atom first); contacts within 1.17 times their covalent radii and 0.7 Å of both atoms' shortest: Si–P 3.1 per nm² at 2.26–2.34 Å, Si–Sr 7.2 per nm² at 3.04–3.49 Å", "structure": {"cell_A": [[0.0, 8.055, 0.0], [-12.054, 0.0, 0.0], [0.0, 0.0, 64.0]], "symbols": "Sr P P Sr Sr Sr P P Sr P P Sr Sr P P Sr Sr Sr P P Sr P P Sr Sr P P Sr Sr Sr P P Sr P P Sr Sr P P Sr Sr Sr P P Sr P P Sr Sr P P Sr Sr Sr P P Sr P P Sr Sr P P Sr Sr Sr P P Sr P P Sr Sr P P Sr Sr Sr P P Sr P P Sr Sr P P Sr Sr Sr P P Sr P P Sr Si Si Si Si Si Si Si Si Si Si Si Si Si Si Si Si Si H H Si Si Si Si Si Si Si Si Si Si Si Si Si Si Si Si Si H H Si Si Si Si Si Si Si Si Si Si Si Si Si Si Si Si Si H H Si Si Si Si Si Si Si Si Si Si Si Si Si Si Si Si Si H H Si Si Si Si Si Si Si Si Si Si Si Si Si Si Si Si Si H H Si Si Si Si Si Si Si Si Si Si Si Si Si Si Si Si Si H H", "substrate_atoms": 96, "positions_from_the_learned_potential_A": [[-3.01, 5.83, 7.1], [-1.12, 8.03, 7.29], [-4.91, 8.03, 7.29], [-6.03, 2.64, 7.39], [-6.03, 6.46, 9.57], [-3.01, 1.12, 9.49], [-1.88, 4.02, 9.42], [-4.15, 4.03, 9.42], [-6.03, 2.8, 11.63], [-1.15, 0.0, 11.84], [-4.87, 0.0, 11.84], [-3.01, 5.48, 12.03], [-3.01, 1.45, 13.97], [-1.15, 4.03, 14.16], [-4.87, 4.03, 14.16], [-6.03, 6.83, 14.36], [-6.03, 2.45, 16.49], [-3.01, 5.15, 16.49], [-1.89, 8.05, 16.49], [-4.14, 8.05, 16.49], [-6.03, 6.83, 18.61], [-1.15, 4.03, 18.81], [-4.87, 4.03, 18.81], [-3.01, 1.45, 19.0], [-3.01, 5.48, 20.95], [-1.15, 8.05, 21.14], [-4.87, 8.05, 21.14], [-6.03, 2.8, 21.34], [-6.03, 6.48, 23.46], [-3.01, 1.12, 23.46], [-1.89, 4.03, 23.46], [-4.14, 4.03, 23.46], [-6.03, 2.8, 25.59], [-1.15, 0.0, 25.79], [-4.87, 0.0, 25.79], [-3.01, 5.48, 25.98], [-3.01, 1.45, 27.92], [-1.15, 4.03, 28.11], [-4.87, 4.03, 28.11], [-6.02, 6.8, 28.31], [-6.02, 2.34, 30.31], [-3.01, 5.17, 30.55], [-1.86, 0.01, 30.44], [-4.13, 7.99, 30.48], [-6.18, 6.74, 32.61], [-1.03, 3.98, 32.86], [-5.15, 3.95, 32.81], [-3.09, 1.43, 33.0], [-9.04, 5.83, 7.1], [-7.15, 8.03, 7.29], [-10.94, 8.03, 7.29], [-12.05, 2.64, 7.39], [-0.0, 6.46, 9.57], [-9.04, 1.12, 9.49], [-7.91, 4.02, 9.42], [-10.17, 4.03, 9.42], [0.0, 2.8, 11.63], [-7.18, 0.0, 11.84], [-10.9, 0.0, 11.84], [-9.04, 5.48, 12.03], [-9.04, 1.45, 13.97], [-7.18, 4.03, 14.16], [-10.9, 4.03, 14.16], [0.0, 6.83, 14.36], [0.0, 2.45, 16.49], [-9.04, 5.15, 16.49], [-7.92, 8.05, 16.49], [-10.16, 8.05, 16.49], [0.0, 6.83, 18.61], [-7.18, 4.03, 18.81], [-10.9, 4.03, 18.81], [-9.04, 1.45, 19.0], [-9.04, 5.48, 20.95], [-7.18, 8.05, 21.14], [-10.9, 8.05, 21.14], [0.0, 2.8, 21.34], [0.0, 6.48, 23.46], [-9.04, 1.12, 23.46], [-7.92, 4.03, 23.46], [-10.16, 4.03, 23.46], [0.0, 2.8, 25.59], [-7.18, 0.0, 25.79], [-10.9, 0.0, 25.79], [-9.04, 5.48, 25.98], [-9.04, 1.45, 27.92], [-7.18, 4.03, 28.11], [-10.9, 4.03, 28.11], [-0.01, 6.84, 28.3], [-12.04, 2.47, 30.45], [-9.05, 5.23, 30.3], [-7.92, 0.0, 30.41], [-10.17, 0.08, 30.4], [-11.91, 6.85, 32.57], [-7.29, 4.04, 32.25], [-10.76, 4.03, 32.78], [-8.88, 1.58, 32.94], [-1.95, 3.98, 55.56], [-1.65, 1.97, 54.32], [-3.67, 1.96, 53.01], [-3.69, 3.97, 51.71], [-1.68, 3.97, 50.41], [-1.68, 1.96, 49.11], [-3.69, 1.96, 47.81], [-3.69, 3.97, 46.5], [-1.68, 3.97, 45.2], [-1.68, 1.96, 43.9], [-3.69, 1.96, 42.6], [-3.69, 3.97, 41.3], [-1.68, 3.97, 39.99], [-1.61, 1.95, 38.7], [-3.57, 1.96, 37.41], [-3.63, 3.96, 36.09], [-1.62, 4.79, 34.93], [-1.29, 3.98, 56.9], [-3.4, 3.98, 55.86], [-9.98, 3.98, 55.56], [-9.69, 1.97, 54.32], [-11.7, 1.96, 53.01], [-11.72, 3.97, 51.71], [-9.71, 3.97, 50.41], [-9.71, 1.96, 49.11], [-11.72, 1.96, 47.81], [-11.72, 3.97, 46.5], [-9.71, 3.97, 45.2], [-9.71, 1.96, 43.9], [-11.72, 1.96, 42.6], [-11.72, 3.97, 41.3], [-9.71, 3.97, 39.99], [-9.76, 1.96, 38.67], [-11.72, 1.95, 37.26], [-11.74, 4.14, 36.19], [-9.87, 4.75, 34.84], [-9.33, 3.98, 56.9], [-11.44, 3.98, 55.86], [-5.96, 3.98, 55.56], [-5.67, 1.97, 54.32], [-7.68, 1.96, 53.01], [-7.71, 3.97, 51.71], [-5.7, 3.97, 50.41], [-5.7, 1.96, 49.11], [-7.71, 1.96, 47.81], [-7.71, 3.97, 46.5], [-5.7, 3.97, 45.2], [-5.7, 1.96, 43.9], [-7.71, 1.96, 42.6], [-7.71, 3.97, 41.3], [-5.7, 3.97, 39.99], [-5.7, 1.97, 38.63], [-7.79, 1.98, 37.33], [-7.74, 3.97, 35.92], [-5.59, 3.25, 34.92], [-5.31, 3.98, 56.9], [-7.42, 3.98, 55.86], [-1.95, 8.01, 55.56], [-1.65, 5.99, 54.32], [-3.67, 5.99, 53.01], [-3.69, 8.0, 51.71], [-1.68, 8.0, 50.41], [-1.68, 5.99, 49.11], [-3.69, 5.99, 47.81], [-3.69, 8.0, 46.5], [-1.68, 8.0, 45.2], [-1.68, 5.99, 43.9], [-3.69, 5.99, 42.6], [-3.69, 8.0, 41.3], [-1.68, 8.0, 39.99], [-1.74, 6.0, 38.72], [-3.77, 5.98, 37.39], [-3.73, 8.01, 36.1], [-1.74, 7.3, 34.88], [-1.29, 8.0, 56.9], [-3.4, 8.01, 55.86], [-9.98, 8.01, 55.56], [-9.69, 5.99, 54.32], [-11.7, 5.99, 53.01], [-11.72, 8.0, 51.71], [-9.71, 8.0, 50.41], [-9.71, 5.99, 49.11], [-11.72, 5.99, 47.81], [-11.72, 8.0, 46.5], [-9.71, 8.0, 45.2], [-9.71, 5.99, 43.9], [-11.72, 5.99, 42.6], [-11.72, 8.0, 41.3], [-9.71, 8.0, 39.99], [-9.66, 5.99, 38.71], [-11.72, 6.02, 37.57], [-11.73, 7.85, 36.06], [-9.72, 7.25, 34.78], [-9.33, 8.0, 56.9], [-11.44, 8.01, 55.86], [-5.96, 8.01, 55.56], [-5.67, 5.99, 54.32], [-7.68, 5.99, 53.01], [-7.71, 8.0, 51.71], [-5.7, 8.0, 50.41], [-5.7, 5.99, 49.11], [-7.71, 5.99, 47.81], [-7.71, 8.0, 46.5], [-5.7, 8.0, 45.2], [-5.7, 5.99, 43.9], [-7.71, 5.99, 42.6], [-7.71, 8.0, 41.3], [-5.7, 8.0, 39.99], [-5.72, 5.97, 38.72], [-7.64, 5.97, 37.33], [-7.71, 8.01, 36.03], [-5.7, 0.76, 34.82], [-5.31, 8.0, 56.9], [-7.42, 8.01, 55.86]], "relaxed_positions_A": [[-3.01, 5.83, 7.1], [-1.12, 8.03, 7.29], [-4.91, 8.03, 7.29], [-6.03, 2.64, 7.39], [-6.03, 6.46, 9.57], [-3.01, 1.12, 9.49], [-1.88, 4.02, 9.42], [-4.15, 4.03, 9.42], [-6.03, 2.8, 11.63], [-1.15, 0.0, 11.84], [-4.87, 0.0, 11.84], [-3.01, 5.48, 12.03], [-3.01, 1.45, 13.97], [-1.15, 4.03, 14.16], [-4.87, 4.03, 14.16], [-6.03, 6.83, 14.36], [-6.03, 2.45, 16.49], [-3.01, 5.15, 16.49], [-1.89, 8.05, 16.49], [-4.14, 8.05, 16.49], [-6.03, 6.83, 18.61], [-1.15, 4.03, 18.81], [-4.87, 4.03, 18.81], [-3.01, 1.45, 19.0], [-3.01, 5.48, 20.95], [-1.15, 8.05, 21.14], [-4.87, 8.05, 21.14], [-6.03, 2.8, 21.34], [-6.03, 6.48, 23.46], [-3.01, 1.12, 23.46], [-1.89, 4.03, 23.46], [-4.14, 4.03, 23.46], [-6.03, 2.8, 25.59], [-1.15, 0.0, 25.79], [-4.87, 0.0, 25.79], [-3.01, 5.48, 25.98], [-3.01, 1.45, 27.92], [-1.15, 4.03, 28.11], [-4.87, 4.03, 28.11], [-6.02, 6.81, 28.32], [-6.02, 2.34, 30.31], [-3.02, 5.17, 30.56], [-1.87, 0.02, 30.45], [-4.12, 7.99, 30.49], [-6.2, 6.76, 32.63], [-1.01, 3.98, 32.87], [-5.16, 3.95, 32.81], [-3.08, 1.41, 33.0], [-9.04, 5.83, 7.1], [-7.15, 8.03, 7.29], [-10.94, 8.03, 7.29], [-12.05, 2.64, 7.39], [-0.0, 6.46, 9.57], [-9.04, 1.12, 9.49], [-7.91, 4.02, 9.42], [-10.17, 4.03, 9.42], [0.0, 2.8, 11.63], [-7.18, 0.0, 11.84], [-10.9, 0.0, 11.84], [-9.04, 5.48, 12.03], [-9.04, 1.45, 13.97], [-7.18, 4.03, 14.16], [-10.9, 4.03, 14.16], [0.0, 6.83, 14.36], [0.0, 2.45, 16.49], [-9.04, 5.15, 16.49], [-7.92, 8.05, 16.49], [-10.16, 8.05, 16.49], [0.0, 6.83, 18.61], [-7.18, 4.03, 18.81], [-10.9, 4.03, 18.81], [-9.04, 1.45, 19.0], [-9.04, 5.48, 20.95], [-7.18, 8.05, 21.14], [-10.9, 8.05, 21.14], [0.0, 2.8, 21.34], [0.0, 6.48, 23.46], [-9.04, 1.12, 23.46], [-7.92, 4.03, 23.46], [-10.16, 4.03, 23.46], [0.0, 2.8, 25.59], [-7.18, 0.0, 25.79], [-10.9, 0.0, 25.79], [-9.04, 5.48, 25.98], [-9.04, 1.45, 27.92], [-7.18, 4.03, 28.11], [-10.9, 4.03, 28.11], [-0.02, 6.84, 28.31], [-12.04, 2.45, 30.44], [-9.06, 5.24, 30.31], [-7.93, 0.01, 30.42], [-10.17, 0.09, 30.41], [-11.91, 6.85, 32.56], [-7.28, 4.07, 32.23], [-10.76, 4.05, 32.78], [-8.87, 1.6, 32.96], [-1.94, 3.97, 55.59], [-1.65, 1.96, 54.35], [-3.66, 1.95, 53.04], [-3.68, 3.96, 51.74], [-1.68, 3.96, 50.44], [-1.68, 1.95, 49.14], [-3.68, 1.95, 47.83], [-3.68, 3.96, 46.53], [-1.68, 3.96, 45.23], [-1.68, 1.95, 43.93], [-3.68, 1.95, 42.62], [-3.68, 3.96, 41.32], [-1.68, 3.96, 40.02], [-1.61, 1.94, 38.71], [-3.57, 1.95, 37.42], [-3.63, 3.96, 36.09], [-1.62, 4.79, 34.94], [-1.29, 3.97, 56.93], [-3.4, 3.97, 55.88], [-9.98, 3.97, 55.59], [-9.69, 1.96, 54.35], [-11.7, 1.95, 53.04], [-11.72, 3.96, 51.74], [-9.71, 3.96, 50.44], [-9.71, 1.95, 49.14], [-11.72, 1.95, 47.83], [-11.72, 3.96, 46.53], [-9.71, 3.96, 45.23], [-9.71, 1.95, 43.93], [-11.72, 1.95, 42.62], [-11.72, 3.96, 41.32], [-9.71, 3.96, 40.02], [-9.75, 1.96, 38.68], [-11.72, 1.93, 37.27], [-11.74, 4.12, 36.19], [-9.87, 4.75, 34.84], [-9.33, 3.97, 56.93], [-11.43, 3.97, 55.88], [-5.96, 3.97, 55.59], [-5.67, 1.96, 54.35], [-7.68, 1.95, 53.04], [-7.7, 3.96, 51.74], [-5.69, 3.96, 50.44], [-5.69, 1.95, 49.14], [-7.7, 1.95, 47.83], [-7.7, 3.96, 46.53], [-5.69, 3.96, 45.23], [-5.69, 1.95, 43.93], [-7.7, 1.95, 42.62], [-7.7, 3.96, 41.32], [-5.69, 3.96, 40.02], [-5.7, 1.96, 38.64], [-7.79, 1.97, 37.34], [-7.74, 3.96, 35.92], [-5.59, 3.24, 34.92], [-5.31, 3.97, 56.93], [-7.42, 3.97, 55.88], [-1.94, 8.0, 55.59], [-1.65, 5.98, 54.35], [-3.66, 5.98, 53.04], [-3.68, 7.99, 51.74], [-1.68, 7.99, 50.44], [-1.68, 5.98, 49.14], [-3.68, 5.98, 47.83], [-3.68, 7.99, 46.53], [-1.68, 7.99, 45.23], [-1.68, 5.98, 43.93], [-3.68, 5.98, 42.62], [-3.68, 7.99, 41.32], [-1.68, 7.99, 40.02], [-1.73, 5.99, 38.73], [-3.77, 5.98, 37.41], [-3.73, 8.0, 36.11], [-1.75, 7.27, 34.9], [-1.29, 7.99, 56.93], [-3.4, 8.0, 55.88], [-9.98, 8.0, 55.59], [-9.69, 5.98, 54.35], [-11.7, 5.98, 53.04], [-11.72, 7.99, 51.74], [-9.71, 7.99, 50.44], [-9.71, 5.98, 49.14], [-11.72, 5.98, 47.83], [-11.72, 7.99, 46.53], [-9.71, 7.99, 45.23], [-9.71, 5.98, 43.93], [-11.72, 5.98, 42.62], [-11.72, 7.99, 41.32], [-9.71, 7.99, 40.02], [-9.65, 5.98, 38.72], [-11.72, 6.02, 37.58], [-11.73, 7.83, 36.06], [-9.7, 7.22, 34.79], [-9.33, 7.99, 56.93], [-11.43, 8.0, 55.88], [-5.96, 8.0, 55.59], [-5.67, 5.98, 54.35], [-7.68, 5.98, 53.04], [-7.7, 7.99, 51.74], [-5.69, 7.99, 50.44], [-5.69, 5.98, 49.14], [-7.7, 5.98, 47.83], [-7.7, 7.99, 46.53], [-5.69, 7.99, 45.23], [-5.69, 5.98, 43.93], [-7.7, 5.98, 42.62], [-7.7, 7.99, 41.32], [-5.69, 7.99, 40.02], [-5.72, 5.96, 38.74], [-7.64, 5.96, 37.34], [-7.71, 7.99, 36.04], [-5.71, 0.77, 34.86], [-5.31, 7.99, 56.93], [-7.42, 8.0, 55.88]], "largest_force_eV_per_A": 0.018}, "notes_on_the_results": {"warnings": ["Alone, the slab of SrP has states deep in its gap, as a face that isn't fully reconstructed does. Its bare levels, the dipole and the work may therefore be far from a real surface's.", "Alone, the slab of Si has states deep in its gap, as a face that isn't fully reconstructed does. Its bare levels, the dipole and the work may therefore be far from a real surface's."]}, "run_times": ["structure search with the learned potential PET-MAD and D3 (210 atoms): 653 s on 16 vCPUs (AMD EPYC).", "r²SCAN+rVV10 potentials and edges of a bulk crystal in our DFT code, 2 runs (2 to 12 atoms): 5 to 7 s each on 16 vCPUs (AMD EPYC, Intel Xeon).", "HSE06 band edges of a bulk crystal in our DFT code, 2 runs (2 to 12 atoms): 6 to 15 s each on 16 vCPUs (AMD EPYC, Intel Xeon).", "r²SCAN+rVV10 relaxation of a slab in our DFT code, 3 runs (96 to 210 atoms): 75 to 253 s each on 16 vCPUs (AMD EPYC, Intel Xeon).", "r²SCAN+rVV10 single point of a slab in our DFT code, 3 runs (96 to 210 atoms): 37 to 264 s each on 16 vCPUs (AMD EPYC)."]}